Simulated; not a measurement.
{"subject": "Diffusion of Cu as an interstitial along the Σ9 (221)[1-10] symmetric tilt boundary of TiN (rock salt)", "series": ["Interstitials diffusing along the Σ9 (221)[1-10] symmetric tilt boundary of TiN (rock salt), in which the moving element changes", "Diffusion of Cu as an interstitial along grain boundaries of TiN (rock salt), in which the boundary changes"], "method": "Plane-wave PAW r²SCAN, at a cutoff of 510 eV, with no spin–orbit coupling, zero-point energy, tunnelling or entropy. The periodic cell has 272 sites and one defect, 10.8 Å from its images. Its size is fixed, as are the atoms at its second boundary, 12.6 Å away. The perfect crystal's cell has 128 sites, and meshes that are about as dense. The perfect crystal's lowest form was also relaxed in r²SCAN in a cell of 432 sites. That changes its lowest energy by -0.12 eV in r²SCAN, and the segregation energies count from there. PBEsol and RPBE take r²SCAN's change. The perfect crystal's barriers are still the smaller cell's. A learned potential proposed the defect's forms and the hops between them, some of several atoms at once, within about 4.5 Å of the boundary. An optimiser of ours then relaxed on r²SCAN's forces the forms that might be lowest, and the forms and saddles of the lowest routes, aiming at 0.03 eV/Å, on 4 k-points and with a Gaussian smearing of 0.25 eV. Those runs had no spin. For some lesser hop it found only a path that stays under the route's top, and no saddle. Hops in which atoms pass from site to site in a ring round the cell were left out. Each relaxed hop was traced from end to end, in steps that move no atom by more than about 1 Å, so a short one may have no points but its ends and its top. No frequencies were calculated. Each energy is a single point on 24 k-points, with a search for lower electronic states, extrapolated from a smearing of 0.15 eV. There the program solves a few k-points and interpolates to the rest, and the search's trials take a coarser mesh. The other methods are such single points on r²SCAN's deciding structures, on 24 k-points, scaled to their own volume of TiN: PBEsol (480 eV, lengths × 0.9931) and RPBE (480 eV, lengths × 1.01). Lengths, charges and moments are r²SCAN's. A route is a chain of hops that carries Cu on without end, at least partly along the named direction, and its migration barrier is its highest point over that defect's lowest form. Each migration barrier counts from the lowest state in its own cell, so where the boundary binds the mover it can have a higher one than the crystal and still carry more.", "known_errors": "In random cases without a gap, a second search, twice as hard and on another potential, changed the easiest direction's value by 0.03 eV on average (2% of the mean value), and by over 0.1 eV in 4 of 32, and the other direction's by 0.02 eV on average (1% of the mean value), and by over 0.1 eV in 3 of 32. In tests, mostly of metals' grain boundaries, a new search in a cell of about twice the area changed the easiest direction's value by 0.15 eV on average (8% of the mean value), and by over 0.1 eV in 7 of 12, and the other direction's by 0.13 eV on average (6% of the mean value), and by over 0.1 eV in 3 of 11. One ordered boundary or interface at 0 K isn't a real one, which is more disordered and has many routes. ", "lab_check": "Too few measurements could be compared to pass or fail our migration barriers in conducting compounds. The mean error of r²SCAN was 1.56 eV for 3 loosely measured activation energies of guests in films of TiN (205% of their size, with all of ours too high). Such measurements disagree widely, and a film may have open gaps between its grains.", "clean_boundary": {"method": "r²SCAN", "crystal": "rock salt", "sigma": 9, "disorientation_deg": 38.94, "energy_J_m2": 2.4, "excess_volume_A": 0.6, "roomiest_hole_radius_A": 1.98, "roomiest_hole_radius_in_the_bulk_A": 1.83, "repeat_in_coincidence_cells": 2, "found_by": "A search of 5,439 trials on interatomic potentials, ranked by the learned PET-MAD, varied the grains' slide, the boundary's number of atoms and its repeat, at the crystal's composition. r²SCAN relaxed the lowest candidates, and this is the lowest of those that ended soundly, or the simplest that ties with it. Another form lies within 3% of its energy."}, "doubts": ["Some of these results are doubtful; see the notes after them."], "in_the_perfect_crystal": [{"defect": "Cu as an interstitial", "searched": {"PET-MAD": {"starts": 18, "forms": 1, "paths": 4}, "r²SCAN": {"forms": 1, "paths": 1}}, "forms": [{"form": "A", "Cu": {"neighbours_A": {"N": [1.92, 1.92, 1.92, 1.92], "Ti": [2.2, 2.2, 2.2, 2.2]}, "next_atom_beyond_those_A": 3.54, "Voronoi_volume_A3": 7.3, "Bader_charge_e": 0.48}, "over_the_lowest_form_eV": {"r²SCAN": 0.0}}], "main_hops": [{"hop": 1, "between_forms": ["A", "A"], "atoms_that_move_A": [["Cu", 2.12]], "Cu_at_the_top": {"neighbours_A": {"N": [1.77, 1.77], "Ti": [2.09, 2.09]}, "next_atom_beyond_those_A": 2.59, "Voronoi_volume_A3": 8.4, "Bader_charge_e": 0.37}, "top_over_its_two_ends_eV": {"r²SCAN": [1.21, 1.21]}, "top_over_the_lowest_form_eV": {"r²SCAN": 1.21}}], "lowest_route_in_any_direction": {"hops_in_a_repeat": 2, "repeat_A": 3.0, "highest_hop": 1, "migration_barrier_eV": {"r²SCAN": 1.21, "PBEsol": 1.27, "RPBE": 1.08}}}], "at_the_boundary": [{"defect": "Cu as an interstitial", "searched": {"PET-MAD": {"starts": 145, "forms": 78, "paths": 483}, "r²SCAN": {"forms": 17, "paths": 9, "further_tops_looked_at": 16}}, "forms": [{"form": "A", "Cu": {"height_A": 0.02, "neighbours_A": {"N": [1.84, 1.85, 2.1]}, "next_atom_beyond_those_A": 2.47, "Voronoi_volume_A3": 10.5, "Bader_charge_e": 0.09}, "over_the_lowest_form_eV": {"r²SCAN": 0.0}}, {"form": "B", "Cu": {"height_A": 0.02, "neighbours_A": {"N": [1.84, 1.85, 2.1]}, "next_atom_beyond_those_A": 2.47, "Voronoi_volume_A3": 10.5, "Bader_charge_e": 0.09}, "atoms_between_sites": ["Cu", "N", "N", "N", "N"], "host_atoms_well_off_their_sites": 4, "over_the_lowest_form_eV": {"r²SCAN": 0.04}}, {"form": "C", "Cu": {"height_A": 0.15, "neighbours_A": {"N": [1.92, 1.92, 2.08]}, "next_atom_beyond_those_A": 2.41, "Voronoi_volume_A3": 10.7, "Bader_charge_e": -0.08}, "atoms_between_sites": ["Cu", "N", "N"], "host_atoms_well_off_their_sites": 2, "over_the_lowest_form_eV": {"r²SCAN": 0.06}}, {"form": "D", "Cu": {"height_A": 0.19, "neighbours_A": {"N": [1.93, 1.93, 2.07]}, "next_atom_beyond_those_A": 2.39, "Voronoi_volume_A3": 10.7, "Bader_charge_e": -0.09}, "atoms_between_sites": ["Cu", "N", "N"], "host_atoms_well_off_their_sites": 2, "over_the_lowest_form_eV": {"r²SCAN": 0.07}}, {"form": "E", "Cu": {"height_A": 0.16, "neighbours_A": {"N": [1.92, 1.92, 2.06]}, "next_atom_beyond_those_A": 2.4, "Voronoi_volume_A3": 10.6, "Bader_charge_e": -0.06}, "atoms_between_sites": ["Cu", "N", "N", "N"], "host_atoms_well_off_their_sites": 3, "over_the_lowest_form_eV": {"r²SCAN": 0.14}}, {"form": "F", "Cu": {"height_A": 0.02, "neighbours_A": {"N": [1.84, 1.84, 2.11]}, "next_atom_beyond_those_A": 2.47, "Voronoi_volume_A3": 10.6, "Bader_charge_e": 0.1}, "atoms_between_sites": ["Cu", "N", "N", "N", "Ti"], "host_atoms_well_off_their_sites": 4, "over_the_lowest_form_eV": {"r²SCAN": 0.16}}, {"form": "G", "Cu": {"height_A": 0.17, "neighbours_A": {"N": [1.92, 1.93, 2.05]}, "next_atom_beyond_those_A": 2.4, "Voronoi_volume_A3": 10.8, "Bader_charge_e": -0.04}, "atoms_between_sites": ["Cu", "N", "N", "N", "Ti"], "host_atoms_well_off_their_sites": 4, "over_the_lowest_form_eV": {"r²SCAN": 0.18}}, {"form": "H", "Cu": {"height_A": 1.21, "neighbours_A": {"N": [1.97, 1.97, 1.97]}, "next_atom_beyond_those_A": 2.31, "Voronoi_volume_A3": 10.8, "Bader_charge_e": 0.14}, "over_the_lowest_form_eV": {"r²SCAN": 0.79}}, {"form": "I", "Cu": {"height_A": 1.25, "neighbours_A": {"N": [1.89, 1.92, 2.12, 2.29]}, "next_atom_beyond_those_A": 2.64, "Voronoi_volume_A3": 10.9, "Bader_charge_e": 0.61}, "antisites": ["Cu on Ti"], "atoms_between_sites": ["Ti"], "host_atoms_well_off_their_sites": 1, "over_the_lowest_form_eV": {"r²SCAN": 2.49}}, {"form": "J", "Cu": {"height_A": 0.22, "neighbours_A": {"N": [2.04, 2.1, 2.12]}, "next_atom_beyond_those_A": 2.36, "Voronoi_volume_A3": 11.8, "Bader_charge_e": 0.5}, "antisites": ["Cu on Ti"], "atoms_between_sites": ["Ti"], "host_atoms_well_off_their_sites": 1, "over_the_lowest_form_eV": {"r²SCAN": 3.07}}, {"form": "K", "Cu": {"height_A": 0.02, "neighbours_A": {"N": [1.84, 1.85]}, "next_atom_beyond_those_A": 2.15, "Voronoi_volume_A3": 11.3, "Bader_charge_e": 0.13, "moment_muB": 0.0}, "atoms_between_sites": ["Cu", "Ti"], "host_atoms_well_off_their_sites": 1, "over_the_lowest_form_eV": {"r²SCAN": 3.54}}], "main_hops": [{"hop": 1, "between_forms": ["G", "E"], "atoms_that_move_A": [["Ti", 1.51]], "Ti_at_the_top": {"height_A": 0.3, "neighbours_A": {"N": [2.13, 2.18, 2.34, 2.38, 2.48]}, "next_atom_beyond_those_A": 2.86, "Voronoi_volume_A3": 12.8, "Bader_charge_e": 1.43}, "top_over_its_two_ends_eV": {"r²SCAN": [0.2, 0.25]}, "top_over_the_lowest_form_eV": {"r²SCAN": 0.38}}, {"hop": 2, "between_forms": ["E", "B"], "atoms_that_move_A": [["N", 1.73]], "N_at_the_top": {"height_A": 0.04, "neighbours_A": {"Cu": [1.9], "Ti": [1.97]}, "next_atom_beyond_those_A": 2.36, "Voronoi_volume_A3": 11.2, "Bader_charge_e": -1.6}, "top_over_its_two_ends_eV": {"r²SCAN": [0.65, 0.75]}, "top_over_the_lowest_form_eV": {"r²SCAN": 0.79}}, {"hop": 3, "between_forms": ["G", "F"], "atoms_that_move_A": [["Cu", 2.98]], "Cu_at_the_top": {"height_A": 0.57, "neighbours_A": {"N": [1.74]}, "next_atom_beyond_those_A": 2.27, "Voronoi_volume_A3": 11.8, "Bader_charge_e": -0.35}, "top_over_its_two_ends_eV": {"r²SCAN": [1.21, 1.23]}, "top_over_the_lowest_form_eV": {"r²SCAN": 1.39}}, {"hop": 4, "between_forms": ["A", "I"], "atoms_that_move_A": [["Cu", 2.67], ["Ti", 2.25]], "Cu_at_the_top": {"height_A": 0.71, "neighbours_A": {"N": [1.95, 2.03, 2.22, 2.42], "Ti": [2.39, 2.46, 2.5, 2.57]}, "next_atom_beyond_those_A": 2.91, "Voronoi_volume_A3": 11.6, "Bader_charge_e": 0.35}, "top_over_its_two_ends_eV": {"r²SCAN": [3.58, 1.09]}, "top_over_the_lowest_form_eV": {"r²SCAN": 3.58}}, {"hop": 5, "between_forms": ["J", "K"], "atoms_that_move_A": [["Cu", 2.53]], "Cu_at_the_top": {"height_A": 0.33, "neighbours_A": {"N": [1.82]}, "next_atom_beyond_those_A": 2.24, "Voronoi_volume_A3": 12.8, "Bader_charge_e": -0.02, "moment_muB": 0.0}, "top_over_its_two_ends_eV": {"r²SCAN": [1.09, 0.63]}, "top_over_the_lowest_form_eV": {"r²SCAN": 4.17}}, {"hop": 6, "between_forms": ["K", "A"], "atoms_that_move_A": [["Ti", 2.75]], "Ti_at_the_top": {"height_A": 0.11, "neighbours_A": {"N": [1.87, 1.98]}, "next_atom_beyond_those_A": 2.4, "Voronoi_volume_A3": 12.0, "Bader_charge_e": 1.16, "moment_muB": 0.03}, "top_over_its_two_ends_eV": {"r²SCAN": [0.66, 4.2]}, "top_over_the_lowest_form_eV": {"r²SCAN": 4.2}}, {"hop": 7, "between_forms": ["H", "J"], "atoms_that_move_A": [["Cu", 3.35], ["Ti", 2.87]], "Cu_at_the_top": {"height_A": 0.22, "neighbours_A": {"N": [1.88, 1.97]}, "next_atom_beyond_those_A": 2.38, "Voronoi_volume_A3": 11.2, "Bader_charge_e": 0.14}, "top_over_its_two_ends_eV": {"r²SCAN": [3.65, 1.37]}, "top_over_the_lowest_form_eV": {"r²SCAN": 4.44}}], "lowest_route_along_[1-10]": {"hops_in_a_repeat": 8, "repeat_A": {"[1-10]": 5.99, "[11-4]": 0.0}, "highest_hop": 3, "migration_barrier_eV": {"r²SCAN": 1.39, "PBEsol": 1.76, "RPBE": 1.36}}, "lowest_route_along_[11-4]": {"hops_in_a_repeat": 5, "repeat_A": {"[1-10]": 0.0, "[11-4]": 8.98}, "highest_hop": 7, "migration_barrier_eV": {"r²SCAN": 4.44, "PBEsol": 4.73, "RPBE": 4.14}}}], "result": {"in the perfect crystal": {"migration_barrier_eV": {"r²SCAN": 1.21, "PBEsol": 1.27, "RPBE": 1.08}}, "along [1-10]": {"migration_barrier_eV": {"r²SCAN": 1.39, "PBEsol": 1.76, "RPBE": 1.36}}, "along [11-4]": {"migration_barrier_eV": {"r²SCAN": 4.44, "PBEsol": 4.73, "RPBE": 4.14}}, "segregation_energy_eV_negative_if_bound": {"r²SCAN": -6.41, "PBEsol": -6.48, "RPBE": -6.01}, "easiest_top_over_the_lowest_state_in_the_perfect_crystal_eV": {"r²SCAN": -5.01, "PBEsol": -4.72, "RPBE": -4.65}, "easiest_direction_less_the_perfect_crystal_eV": {"r²SCAN": 0.19, "PBEsol": 0.49, "RPBE": 0.28}, "agreement": "The methods agree on the sign. In r²SCAN, PBEsol and RPBE the migration barrier is higher along the boundary. They span 0.30 eV, or 61% of the largest.", "with_the_segregation_energy_counted": {"about": "That difference plus the segregation energy is the change in the activation energy of the flux that this defect carries, while it's dilute and in equilibrium with the perfect crystal. A strongly bound one soon fills its sites, and then gains less. Another defect may carry more.", "easiest_direction_less_the_perfect_crystal_eV": {"r²SCAN": -6.22, "PBEsol": -5.99, "RPBE": -5.73}, "agreement": "The methods agree on the sign. In r²SCAN, PBEsol and RPBE that flux has a lower activation energy along the boundary. They span 0.49 eV, or 8% of the largest."}, "log10_rates": {"about": "The common logarithm of (kT/h) exp(−E/kT), per second, with that migration barrier as E. The prefactor is assumed, and entropies and correlation are left out, so it may be off by a few powers of ten. It's for a defect that is already there.", "at_100_C": {"easiest direction": {"r²SCAN": -5.9, "PBEsol": -10.9, "RPBE": -5.5, "spread": 5.4}, "perfect crystal": {"r²SCAN": -3.5, "PBEsol": -4.3, "RPBE": -1.7, "spread": 2.6}}, "at_400_C": {"easiest direction": {"r²SCAN": 2.7, "PBEsol": -0.0, "RPBE": 3.0, "spread": 3.0}, "perfect crystal": {"r²SCAN": 4.1, "PBEsol": 3.6, "RPBE": 5.1, "spread": 1.5}}}}, "structures": {"of": "Cu as an interstitial, at the boundary, relaxed in r²SCAN", "cell_A": [[5.9852, 8.9778, 0.0], [-5.9852, 8.9778, 0.0], [0.0, 0.0, 25.1894]], "boundary_at_z_A": 12.59, "symbols": "N Ti N Ti N Ti Ti N N Ti Ti N Ti N Ti N N Ti N Ti N Ti Ti N N Ti Ti N Ti N Ti N N N Ti Ti Ti Ti N N Ti N N Ti Ti N N Ti Ti N N Ti Ti Ti N N Ti N N Ti N N Ti Ti Ti N N Ti Ti N N Ti Ti N N Ti N N Ti Ti Ti Ti N N N Ti Ti N Ti N Ti N N Ti N Ti N Ti Ti N N N Ti Ti Ti Ti N N Ti N N Ti Ti N N Ti Ti N N Ti Ti Ti N N Ti N N Ti N N Ti Ti Ti N N Ti Ti N N Ti Ti N N Ti N N Ti Ti Ti Ti N N N N Ti Ti Ti Ti N N Ti N N Ti Ti N N Ti Ti N N Ti Ti Ti N N Ti N N Ti N N Ti Ti Ti N N Ti Ti N N Ti Ti N N Ti N N Ti Ti Ti Ti N N N Ti Ti N Ti N Ti N N Ti N Ti N Ti Ti N N N Ti Ti Ti Ti N N Ti N N Ti Ti N N Ti Ti N N Ti Ti Ti N N Ti N N Ti N N Ti Ti Ti N N Ti Ti N N Ti Ti N N Ti N N Ti Ti Ti Ti N N Cu", "lowest_form_A": [[2.98, 4.45, 0.02], [4.51, 8.87, 0.07], [4.49, 6.99, 0.69], [3.05, 2.56, 0.81], [3.0, 0.48, 1.34], [1.46, 4.84, 1.36], [4.5, 5.07, 1.37], [0.03, 0.4, 1.38], [3.02, 0.4, 23.81], [1.5, 5.07, 23.82], [4.45, 4.84, 23.83], [0.0, 0.48, 23.84], [0.05, 2.56, 24.38], [1.49, 6.99, 24.5], [1.52, 8.87, 25.12], [5.97, 4.45, 25.17], [2.98, 13.43, 0.02], [4.51, 17.85, 0.07], [4.49, 15.97, 0.69], [3.05, 11.54, 0.81], [3.0, 9.46, 1.34], [1.46, 13.82, 1.36], [4.5, 14.05, 1.37], [0.03, 9.38, 1.38], [3.02, 9.38, 23.81], [1.5, 14.05, 23.82], [4.45, 13.82, 23.83], [0.0, 9.46, 23.84], [0.05, 11.54, 24.38], [1.49, 15.97, 24.5], [1.52, 17.85, 25.12], [5.97, 13.43, 25.17], [1.55, 2.98, 2.06], [4.43, 3.0, 2.08], [5.93, 7.44, 2.13], [3.05, 7.5, 2.13], [1.48, 1.0, 2.69], [4.52, 1.01, 2.72], [2.97, 5.49, 2.76], [0.01, 5.47, 2.76], [5.98, 3.47, 3.4], [4.49, 7.98, 3.48], [1.49, 7.98, 3.48], [2.99, 3.52, 3.53], [1.48, 5.98, 4.15], [2.99, 1.49, 4.16], [0.0, 1.49, 4.16], [4.48, 5.96, 4.17], [-0.0, 8.47, 4.86], [1.48, 3.99, 4.87], [4.5, 3.98, 4.88], [2.98, 8.48, 4.88], [4.48, 1.99, 5.57], [1.49, 1.99, 5.57], [2.98, 6.48, 5.58], [-0.01, 6.48, 5.58], [-0.0, 4.47, 6.25], [1.49, -0.01, 6.27], [4.48, -0.0, 6.28], [2.98, 4.5, 6.31], [2.99, 2.49, 6.97], [-0.0, 2.49, 6.97], [1.49, 6.99, 7.0], [4.48, 6.98, 6.99], [-0.0, 0.49, 7.65], [4.47, 5.0, 7.68], [1.5, 4.99, 7.69], [2.97, 0.5, 7.7], [4.48, 3.02, 8.4], [2.97, 7.48, 8.4], [5.97, 7.48, 8.41], [1.5, 3.0, 8.4], [-0.01, 5.46, 9.02], [1.5, 0.98, 9.06], [4.48, 0.99, 9.09], [3.0, 5.51, 9.16], [2.98, 3.5, 9.81], [-0.0, 3.49, 9.77], [4.44, 7.94, 9.85], [1.49, 7.97, 9.88], [5.92, 1.48, 10.44], [3.04, 1.53, 10.43], [4.54, 5.96, 10.5], [1.43, 6.01, 10.5], [2.96, 8.58, 11.2], [4.47, 3.91, 11.22], [1.55, 4.17, 11.19], [5.98, 8.48, 11.22], [5.92, 6.41, 11.78], [4.48, 1.98, 11.86], [4.47, 0.11, 12.53], [0.02, 4.51, 12.58], [3.0, 4.51, 12.62], [1.47, 0.1, 12.66], [1.57, 1.96, 13.46], [2.97, 6.43, 13.4], [3.01, 8.5, 13.94], [4.54, 4.15, 13.97], [1.53, 3.99, 14.03], [5.97, 8.57, 14.01], [4.45, 6.0, 14.68], [1.57, 5.98, 14.69], [2.96, 1.47, 14.79], [0.05, 1.5, 14.89], [4.51, 7.97, 15.31], [1.48, 7.96, 15.33], [3.03, 3.5, 15.39], [5.99, 3.51, 15.37], [0.02, 5.52, 16.04], [1.53, 0.98, 16.14], [4.51, 1.0, 16.11], [3.01, 5.47, 16.16], [4.51, 3.01, 16.79], [3.0, 7.49, 16.78], [5.99, 7.48, 16.79], [1.52, 3.02, 16.83], [5.99, 0.5, 17.49], [4.51, 5.0, 17.5], [1.5, 5.01, 17.51], [3.02, 0.5, 17.53], [1.51, 6.99, 18.2], [4.5, 6.98, 18.2], [3.01, 2.5, 18.22], [6.0, 2.5, 18.21], [5.99, 4.5, 18.88], [4.5, -0.0, 18.92], [1.51, -0.0, 18.92], [3.01, 4.48, 18.94], [3.0, 6.48, 19.6], [5.99, 6.48, 19.61], [1.5, 1.99, 19.63], [4.5, 1.99, 19.62], [5.98, 8.48, 20.31], [1.52, 3.98, 20.31], [4.49, 3.99, 20.32], [3.0, 8.48, 20.33], [1.5, 5.97, 21.02], [3.01, 1.5, 21.03], [0.01, 1.5, 21.04], [4.49, 5.98, 21.04], [5.99, 3.52, 21.66], [4.49, 7.98, 21.71], [1.5, 7.98, 21.71], [2.99, 3.47, 21.79], [3.01, 5.47, 22.43], [5.96, 5.49, 22.44], [1.53, 1.02, 22.47], [4.48, 1.0, 22.5], [0.06, 7.5, 23.06], [2.94, 7.44, 23.06], [1.44, 3.0, 23.11], [4.55, 2.98, 23.12], [1.55, 11.96, 2.06], [4.43, 11.98, 2.08], [5.93, 16.42, 2.13], [3.05, 16.48, 2.13], [1.48, 9.98, 2.69], [4.52, 9.99, 2.72], [2.97, 14.47, 2.76], [0.01, 14.45, 2.76], [5.98, 12.44, 3.4], [4.48, 16.96, 3.48], [1.49, 16.96, 3.48], [2.99, 12.5, 3.53], [1.48, 14.96, 4.15], [2.99, 10.47, 4.15], [0.0, 10.47, 4.16], [4.48, 14.94, 4.17], [-0.0, 17.45, 4.86], [1.48, 12.96, 4.87], [4.49, 12.96, 4.88], [2.98, 17.45, 4.88], [4.48, 10.97, 5.56], [1.49, 10.97, 5.57], [2.98, 15.46, 5.58], [-0.01, 15.46, 5.58], [-0.0, 13.45, 6.26], [1.48, 8.97, 6.28], [4.48, 8.97, 6.27], [2.98, 13.48, 6.3], [2.98, 11.47, 6.97], [-0.01, 11.47, 6.98], [1.49, 15.96, 6.99], [4.49, 15.97, 6.99], [-0.01, 9.47, 7.68], [4.47, 13.98, 7.68], [1.49, 13.97, 7.69], [2.97, 9.47, 7.68], [4.48, 12.0, 8.36], [2.98, 16.46, 8.4], [5.97, 16.46, 8.41], [1.48, 11.98, 8.4], [-0.01, 14.43, 9.04], [1.48, 9.97, 9.08], [4.45, 9.95, 9.05], [2.98, 14.49, 9.16], [2.96, 12.48, 9.79], [0.01, 12.46, 9.82], [4.45, 16.93, 9.86], [1.51, 16.94, 9.89], [5.93, 10.41, 10.31], [3.03, 10.5, 10.4], [4.53, 14.95, 10.49], [1.43, 14.97, 10.51], [2.96, 17.55, 11.22], [4.42, 12.97, 11.18], [1.52, 13.11, 11.22], [5.98, 17.47, 11.25], [5.92, 15.4, 11.77], [4.43, 10.94, 11.72], [4.49, 9.07, 12.54], [0.01, 13.48, 12.57], [3.01, 13.49, 12.62], [1.49, 9.1, 12.66], [1.51, 10.96, 13.33], [2.95, 15.4, 13.41], [3.0, 17.48, 13.96], [4.52, 13.14, 14.02], [1.5, 12.9, 13.97], [5.97, 17.56, 13.98], [4.45, 15.0, 14.69], [1.56, 14.95, 14.69], [2.94, 10.46, 14.76], [0.06, 10.51, 14.75], [4.52, 16.95, 15.31], [1.48, 16.93, 15.35], [3.03, 12.47, 15.38], [6.0, 12.5, 15.42], [0.02, 14.49, 16.02], [1.51, 9.97, 16.1], [4.49, 9.97, 16.13], [3.0, 14.44, 16.16], [4.5, 11.99, 16.8], [3.0, 16.46, 16.78], [5.99, 16.47, 16.78], [1.51, 12.0, 16.79], [5.99, 9.47, 17.52], [4.51, 13.98, 17.5], [1.49, 13.98, 17.51], [3.02, 9.48, 17.51], [1.51, 15.96, 18.2], [4.5, 15.97, 18.2], [3.0, 11.48, 18.21], [5.99, 11.48, 18.23], [5.99, 13.49, 18.89], [4.49, 8.98, 18.92], [1.5, 8.98, 18.91], [3.01, 13.45, 18.94], [3.0, 15.46, 19.61], [5.99, 15.46, 19.61], [1.5, 10.97, 19.62], [4.49, 10.97, 19.62], [5.99, 17.45, 20.31], [1.51, 12.96, 20.31], [4.49, 12.97, 20.32], [3.0, 17.46, 20.33], [1.5, 14.94, 21.02], [3.0, 10.47, 21.03], [0.01, 10.47, 21.03], [4.49, 14.96, 21.04], [5.99, 12.5, 21.66], [4.49, 16.96, 21.71], [1.5, 16.96, 21.72], [2.99, 12.45, 21.79], [3.0, 14.45, 22.43], [5.96, 14.47, 22.44], [1.53, 9.99, 22.47], [4.48, 9.98, 22.5], [0.06, 16.48, 23.06], [2.94, 16.42, 23.06], [1.44, 11.98, 23.11], [4.54, 11.96, 23.12], [0.01, 2.41, 12.58]], "top_of_the_easiest_route_A": [[2.98, 4.45, 0.02], [4.51, 8.87, 0.07], [4.49, 6.99, 0.69], [3.05, 2.56, 0.81], [3.0, 0.48, 1.34], [1.46, 4.84, 1.36], [4.5, 5.07, 1.37], [0.03, 0.4, 1.38], [3.02, 0.4, 23.81], [1.5, 5.07, 23.82], [4.45, 4.84, 23.83], [0.0, 0.48, 23.84], [0.05, 2.56, 24.38], [1.49, 6.99, 24.5], [1.52, 8.87, 25.12], [5.97, 4.45, 25.17], [2.98, 13.43, 0.02], [4.51, 17.85, 0.07], [4.49, 15.97, 0.69], [3.05, 11.54, 0.81], [3.0, 9.46, 1.34], [1.46, 13.82, 1.36], [4.5, 14.05, 1.37], [0.03, 9.38, 1.38], [3.02, 9.38, 23.81], [1.5, 14.05, 23.82], [4.45, 13.82, 23.83], [0.0, 9.46, 23.84], [0.05, 11.54, 24.38], [1.49, 15.97, 24.5], [1.52, 17.85, 25.12], [5.97, 13.43, 25.17], [1.55, 2.99, 2.07], [4.44, 3.01, 2.07], [5.94, 7.45, 2.13], [3.06, 7.51, 2.13], [1.48, 1.01, 2.69], [4.52, 1.03, 2.72], [2.97, 5.5, 2.75], [0.02, 5.48, 2.75], [5.98, 3.48, 3.4], [4.49, 8.0, 3.48], [1.5, 8.0, 3.48], [3.01, 3.54, 3.53], [1.49, 6.0, 4.13], [3.0, 1.52, 4.15], [0.01, 1.51, 4.15], [4.49, 5.99, 4.17], [0.01, 8.5, 4.85], [1.49, 4.01, 4.86], [4.51, 4.01, 4.88], [2.99, 8.51, 4.88], [4.48, 2.02, 5.57], [1.5, 2.0, 5.55], [3.0, 6.51, 5.58], [0.01, 6.51, 5.57], [0.0, 4.51, 6.26], [1.51, 0.03, 6.27], [4.5, 0.03, 6.27], [3.0, 4.53, 6.29], [3.01, 2.53, 6.96], [0.01, 2.53, 6.96], [1.51, 7.02, 6.98], [4.5, 7.02, 7.0], [0.0, 0.54, 7.66], [4.48, 5.03, 7.67], [1.5, 5.04, 7.65], [3.02, 0.55, 7.7], [4.5, 3.07, 8.42], [3.0, 7.52, 8.4], [5.99, 7.52, 8.4], [1.53, 3.07, 8.36], [0.02, 5.52, 9.02], [1.54, 1.02, 9.04], [4.52, 1.05, 9.09], [2.92, 5.55, 9.13], [3.02, 3.56, 9.81], [0.01, 3.57, 9.74], [4.52, 7.94, 9.88], [1.54, 8.04, 9.86], [5.98, 1.52, 10.37], [2.92, 1.58, 10.42], [4.48, 6.02, 10.4], [1.44, 6.03, 10.5], [3.01, 8.64, 11.21], [4.48, 4.29, 11.19], [1.51, 3.98, 11.2], [5.99, 8.54, 11.2], [5.94, 6.39, 13.35], [4.44, 1.92, 13.32], [4.48, 0.08, 12.65], [-0.03, 4.54, 12.57], [2.98, 4.49, 12.61], [1.48, 0.15, 12.48], [1.48, 2.02, 11.83], [2.98, 6.39, 13.35], [2.97, 8.41, 14.0], [4.45, 3.81, 13.97], [1.44, 4.09, 13.96], [6.0, 8.45, 13.98], [4.49, 5.93, 14.65], [1.54, 5.93, 14.71], [3.05, 1.42, 14.77], [-0.05, 1.4, 14.84], [4.46, 7.93, 15.42], [1.44, 7.89, 15.33], [2.96, 3.43, 15.37], [5.97, 3.45, 15.39], [-0.03, 5.46, 16.04], [1.51, 0.95, 16.15], [4.47, 0.94, 16.11], [3.03, 5.42, 16.11], [4.48, 2.96, 16.8], [2.97, 7.43, 16.8], [5.98, 7.43, 16.8], [1.5, 2.97, 16.79], [5.96, 0.46, 17.5], [4.5, 4.95, 17.52], [1.49, 4.95, 17.49], [2.97, 0.44, 17.54], [1.5, 6.94, 18.19], [4.48, 6.94, 18.22], [2.99, 2.46, 18.21], [5.97, 2.45, 18.22], [5.98, 4.46, 18.89], [4.48, -0.04, 18.92], [1.5, -0.04, 18.94], [2.99, 4.44, 18.94], [2.98, 6.45, 19.61], [5.98, 6.45, 19.62], [1.49, 1.97, 19.62], [4.49, 1.96, 19.62], [5.98, 8.46, 20.31], [1.51, 3.96, 20.31], [4.47, 3.96, 20.32], [2.99, 8.45, 20.33], [1.49, 5.94, 21.02], [3.0, 1.48, 21.03], [0.0, 1.48, 21.04], [4.48, 5.96, 21.04], [5.98, 3.5, 21.66], [4.49, 7.96, 21.72], [1.49, 7.96, 21.72], [2.98, 3.45, 21.79], [3.0, 5.46, 22.43], [5.96, 5.48, 22.44], [1.53, 1.0, 22.48], [4.47, 0.99, 22.51], [0.06, 7.49, 23.06], [2.94, 7.44, 23.06], [1.44, 2.99, 23.11], [4.54, 2.97, 23.13], [1.55, 11.96, 2.06], [4.43, 11.99, 2.08], [5.93, 16.43, 2.13], [3.05, 16.48, 2.13], [1.49, 9.98, 2.69], [4.53, 10.01, 2.72], [2.97, 14.48, 2.75], [0.01, 14.46, 2.76], [5.98, 12.46, 3.4], [4.49, 16.98, 3.47], [1.5, 16.98, 3.48], [2.99, 12.52, 3.53], [1.5, 14.98, 4.15], [3.0, 10.49, 4.15], [0.01, 10.49, 4.16], [4.49, 14.96, 4.16], [0.01, 17.47, 4.85], [1.49, 12.99, 4.87], [4.51, 12.98, 4.87], [3.0, 17.48, 4.87], [4.49, 10.99, 5.55], [1.5, 11.0, 5.57], [2.99, 15.49, 5.58], [0.0, 15.49, 5.58], [0.01, 13.48, 6.23], [1.5, 9.01, 6.26], [4.49, 9.01, 6.28], [3.0, 13.51, 6.28], [2.99, 11.51, 6.96], [0.0, 11.52, 6.98], [1.49, 16.0, 7.0], [4.49, 16.01, 6.97], [0.02, 9.52, 7.67], [4.5, 14.02, 7.64], [1.5, 14.01, 7.66], [2.98, 9.52, 7.7], [4.49, 12.04, 8.36], [3.0, 16.52, 8.39], [5.99, 16.52, 8.39], [1.5, 12.05, 8.42], [-0.0, 14.49, 9.07], [1.48, 10.02, 9.08], [4.49, 10.01, 9.06], [3.03, 14.54, 9.07], [2.98, 12.55, 9.81], [-0.0, 12.52, 9.87], [4.46, 17.02, 9.86], [1.49, 16.9, 9.88], [6.08, 10.54, 10.31], [3.04, 10.53, 10.32], [4.56, 15.09, 10.46], [1.5, 14.99, 10.4], [2.99, 17.6, 11.2], [4.39, 13.29, 11.13], [1.48, 13.26, 11.18], [5.99, 17.57, 11.24], [6.04, 15.47, 11.78], [4.47, 10.82, 13.71], [4.48, 8.88, 12.63], [-0.01, 13.46, 12.61], [2.97, 13.48, 12.6], [1.5, 9.05, 12.65], [1.5, 10.9, 13.32], [3.02, 15.36, 13.41], [2.97, 17.43, 13.94], [4.51, 12.94, 14.0], [1.49, 12.82, 13.98], [5.97, 17.45, 13.98], [4.41, 14.9, 14.71], [1.48, 14.93, 14.64], [2.93, 10.4, 14.74], [-0.0, 10.47, 14.67], [4.52, 16.89, 15.33], [1.5, 16.94, 15.35], [2.97, 12.43, 15.42], [5.99, 12.42, 15.39], [0.0, 14.43, 16.06], [1.47, 9.91, 16.14], [4.49, 9.91, 16.18], [2.93, 14.42, 16.13], [4.48, 11.95, 16.82], [2.99, 16.42, 16.79], [5.98, 16.41, 16.8], [1.47, 11.92, 16.83], [6.01, 9.42, 17.55], [4.48, 13.93, 17.5], [1.47, 13.92, 17.52], [2.99, 9.43, 17.55], [1.48, 15.92, 18.22], [4.49, 15.92, 18.19], [2.98, 11.43, 18.22], [5.98, 11.44, 18.22], [5.98, 13.44, 18.9], [4.48, 8.94, 18.93], [1.48, 8.94, 18.91], [2.99, 13.42, 18.93], [2.99, 15.43, 19.61], [5.98, 15.43, 19.61], [1.49, 10.94, 19.63], [4.48, 10.94, 19.62], [5.98, 17.42, 20.31], [1.5, 12.94, 20.31], [4.47, 12.94, 20.32], [3.0, 17.43, 20.33], [1.49, 14.92, 21.03], [3.0, 10.45, 21.04], [-0.0, 10.45, 21.04], [4.48, 14.94, 21.04], [5.99, 12.48, 21.66], [4.49, 16.94, 21.72], [1.5, 16.94, 21.72], [2.98, 12.43, 21.79], [3.0, 14.44, 22.43], [5.96, 14.46, 22.43], [1.52, 9.98, 22.47], [4.47, 9.96, 22.51], [0.06, 16.47, 23.06], [2.94, 16.41, 23.06], [1.44, 11.97, 23.11], [4.54, 11.95, 23.12], [10.7, 2.25, 12.03]]}, "notes_on_the_results": {"doubts": ["For Cu as an interstitial, at the boundary: its route along [11-4] passes a form with an atom on another element's site, and such routes weren't sought systematically."]}, "run_times": ["search for forms and paths on the learned potential PET-MAD (273 atoms): 10,988 s on 16 vCPUs (Intel Xeon).", "r²SCAN relaxations of forms, paths and saddles in the DFT code, 15 runs (273 atoms): 17 to 159 s each on one H100.", "force constants on the learned potential PET-MAD, from which DFT's optimiser starts, 12 runs (273 atoms): 79 to 355 s each on 8 vCPUs (AMD EPYC, Intel Xeon).", "search for forms and paths on the learned potential PET-MAD, 13 runs (129 to 273 atoms): 2 to 411 s each on 8 vCPUs (AMD EPYC, Intel Xeon).", "r²SCAN single point, with a search for lower electronic states, in the DFT code, 22 runs (129 to 433 atoms): 32 to 217 s each on one H100.", "PBEsol stresses of the perfect crystal, for its lattice, in the DFT code (2 atoms): 5 s on 16 vCPUs (AMD EPYC).", "PBEsol single point, with a search for lower electronic states, in the DFT code, 5 runs (272 to 273 atoms): 42 to 63 s each on one H100.", "RPBE stresses of the perfect crystal, for its lattice, in the DFT code (2 atoms): 5 s on 16 vCPUs (AMD EPYC).", "RPBE single point, with a search for lower electronic states, in the DFT code, 5 runs (272 to 273 atoms): 41 to 50 s each on one H100.", "r²SCAN relaxations of forms, paths and saddles in the DFT code, 2 runs (129 atoms): 523 to 779 s each on 8 vCPUs (AMD EPYC, Intel Xeon).", "r²SCAN single point, with a search for lower electronic states, in the DFT code, 2 runs (129 atoms): 34 to 37 s each on one H200.", "PBEsol single point, with a search for lower electronic states, in the DFT code, 2 runs (129 atoms): 22 to 23 s each on one H200.", "RPBE single point, with a search for lower electronic states, in the DFT code, 2 runs (129 atoms): 18 to 24 s each on one H200.", "r²SCAN single point, with a search for lower electronic states, in the DFT code (128 atoms): 316 s on 16 vCPUs (AMD EPYC).", "PBEsol single point, with a search for lower electronic states, in the DFT code (128 atoms): 151 s on 16 vCPUs (AMD EPYC).", "RPBE single point, with a search for lower electronic states, in the DFT code (128 atoms): 141 s on 16 vCPUs (AMD EPYC).", "r²SCAN relaxation (129 atoms): 110 s on 8 vCPUs (AMD EPYC).", "r²SCAN relaxation (433 atoms): 33 s on one H100."]}